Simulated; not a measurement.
{"formula": "BaPtAgSn2", "space_group": "P4/nmm", "property": "plasma frequency and Fermi velocity", "method": {"name": "r²SCAN", "program": "The DFT code and BoltzTraP2 26.3.1", "known_error": "In our tests on 28 metals, its plasma frequencies missed the measured ones by 13% in the median and were mostly too high, most of all in the magnets Fe and FeSn, at 1.7 and 2.6 times the measured."}, "notes": ["BoltzTraP2 interpolated the bands from 544 irreducible k-points. The sums over the Fermi surface are at 300 K, without spin–orbit coupling. The plasma frequency is Drude's, unscreened. All electrons are taken to have one mean free path λ, which isn't calculated. Correlations that make electrons heavier are left out."], "structure": {"origin_choice": 2, "cell": {"a": 4.808, "c": 10.966}, "sites": [["Ba", "2c", 0.25, 0.25, 0.2496], ["Pt", "2c", 0.25, 0.25, 0.6161], ["Ag", "2a", 0.75, 0.25, 0], ["Sn", "2b", 0.75, 0.25, 0.5], ["Sn", "2c", 0.25, 0.25, 0.8611]], "relaxed_in": "r²SCAN", "starting_structure": "a guess, made by putting other elements into another crystal's structure, and relaxing or resizing it with learned potentials"}, "values": {"plasma_frequency_eV": 4.52, "rms_fermi_velocity_1e5_m_per_s": 6.52, "resistivity_times_mean_free_path_1e-16_ohm_m2": 16.6, "lowest_plasma_frequency_eV": 3.67, "highest_plasma_frequency_eV": 4.88, "resistivity_times_mean_free_path_along_best_axis_1e-16_ohm_m2": 14.2, "resistivity_times_mean_free_path_along_worst_axis_1e-16_ohm_m2": 25.0}, "ground_state": {"method": "r²SCAN", "program": "dft", "energy_above_hull_meV_per_atom": 0, "magnetic_order": "none"}, "notes_on_the_results": {"notes": ["The plasma frequency is 4.88 eV in the ab plane and 3.67 along c, with a root mean square of 4.52. On their own k-mesh, these sums have 0.47 states per eV and atom at the Fermi level.", "The resistivity times λ is 14.2 × 10⁻¹⁶ Ω m² in the ab plane and 25.0 along c, with a harmonic mean of 16.6."]}, "run_times": {"this_property": ["r²SCAN single point with band energies (10 atoms, 192 k-points, bands at 40 k-points): 17 s on 4 vCPUs (AMD EPYC).", "r²SCAN single point with band energies, 6 runs (10 atoms, 192 k-points): from 12 s (bands at 216 k-points) to 19 s (bands at 544 k-points) on 16 vCPUs (AMD EPYC), summing to 90 s.", "BoltzTraP2, band interpolation and Boltzmann transport, 4 runs (10 atoms, 6 bands): from 6 s (40 irreducible k-points) to 10 s (544 irreducible k-points) on 4 vCPUs (AMD EPYC), summing to 28 s.", "Together these used 27 vCPU-minutes."]}}